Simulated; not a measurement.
{"property": "nucleation of a metal on a surface: a small cluster, flat against heaped", "metal": "Cu", "atoms": 3, "substrate": "bare wurtzite ZnO(10-10)", "series": ["Cu clusters on bare wurtzite ZnO(10-10), by the number of atoms", "Clusters of 3 atoms on bare wurtzite ZnO(10-10), by the metal", "Clusters of 3 Cu atoms, by the substrate"], "slab": "The slab was cut from the bulk crystal, with 4 bilayers, of which the lowest 2 are held. Its back is bare and relaxed. Its cell has 128 atoms.", "method": "Plane-wave PAW DFT, with a dipole correction, a 2×2 k-mesh shifted off Γ and 0.03 eV of Gaussian smearing, from which the energies are extrapolated to none. r²SCAN+rVV10 (cutoff 570 eV) chose the structures. PBEsol (510 eV) and rev-vdW-DF2 (510 eV) relaxed those again wherever they give a value, with no wider search. All are on r²SCAN+rVV10's lattice. In the DFT code each final energy had a search for lower electronic states with collinear spins, which doesn't try every magnetic order. There is no spin–orbit, zero-point or thermal term, and no vibrations were calculated. The free atom is in each method's lowest state, which needn't be the real atom's.", "search": "The learned potentials PET-MAD-S v1.6.0 and PET-OMat-S v1.0.0 (with D3) and a third one relaxed 370 random, grown and altered starts, and any that split or came within 4.3 Å of its periodic image was dropped. r²SCAN+rVV10 at 450 eV on a 1×1 k-mesh shifted off Γ began to relax 17 of their low structures, and went on with 7, of which 3 had the full settings. A potential also chose some of the relaxations' steps, but every structure here ends on DFT's own forces (at most 0.06 eV/Å, or 0.08 in the other relaxed methods).", "definitions": "A cluster is heaped if an atom sits on top of others, or stands over 1.2 Å above one and clearly further from the slab, so an upright one counts. Any other is called flat, and can be tilted, puckered or even three-dimensional. Either may be a saddle. One under which a bond of the slab has parted counts apart, as reacted. Reactions, alloying and defects weren't searched for. But for their difference, the energies are of the lower of flat and heaped, and a positive binding is a gain.", "known_errors": "This method missed our own marks against measurements. In r²SCAN+rVV10, dimers' binding on metals had a median error of 47% (0.09 eV; always guessing the measured median gives 34%), too strong in 6 of 14, with the right sign in 10 of 11 changes over 0.1 eV. Lone atoms' binding, nearly all on metals, had a median error of 26% (0.53 eV; always guessing the measured median gives 15%), too strong in 21 of 26, with the right sign in 48 of 62 changes over 0.1 eV. Whether the flat cluster of six is the lower gave the observed wetting in 50 of 59 pairs, and wrongly said 'wets' in 9 and 'does not wet' in 0, while guessing that metals alone are wetted gets 50. No nitride, silica or passivated face was among these. A search of twice the effort from another seed, on 25 random pairs of this sort, ended over 0.1 eV lower for 8 of 129 structures and as much higher for 1 (by at most 1.2 eV, or 11% of that one's binding against free atoms). It found 6 forms that the first hadn't, and missed 3. With a denser mesh (and a metal one layer thicker) or a wider sheet, the binding per atom of 12 clusters of four against free atoms moved by at most 0.09 eV (2%). Heaped less flat moved by at most 0.11 eV (10% of its mean size), but for one case whose new search missed the lowest heap, by 2.0 eV.", "energies_eV": {"heaped less flat, for the whole cluster (positive if flat is lower)": {"r²SCAN+rVV10": 0.7, "PBEsol": 0.45, "rev-vdW-DF2": 0.38}, "binding per atom, against lone adatoms": {"r²SCAN+rVV10": 0.71, "PBEsol": 0.81, "rev-vdW-DF2": 0.67}, "binding of the last atom, against a lone adatom": {"r²SCAN+rVV10": 1.01, "PBEsol": 1.11, "rev-vdW-DF2": 0.83}, "energy per atom over the bulk metal": {"r²SCAN+rVV10": 1.32, "PBEsol": 1.34, "rev-vdW-DF2": 1.14}, "binding per atom, against free atoms": {"r²SCAN+rVV10": 2.82, "PBEsol": 2.73, "rev-vdW-DF2": 2.46}}, "agreement_on_the_sign": {"heaped less flat, for the whole cluster (positive if flat is lower)": "all 3 methods agree", "binding per atom, against lone adatoms": "all 3 methods agree"}, "structures_in_r²SCAN+rVV10": {"surface_cell_ang": [[12.9, 0.0], [0.0, 10.39]], "flat": {"shape": "planar", "raised_atoms": 0, "distances_between_neighbours_ang": [2.31, 2.31, 2.49], "each_atom's_nearest_in_the_slab_ang": ["Zn 2.54, Zn 2.54", "O 1.91", "O 1.91"], "heights_over_the_clean_slab's_highest_atom_but_H_ang": [2.06, 1.37, 1.38], "largest_move_of_a_slab_atom_but_H_ang": 0.44, "bader_charge_e": 0.47, "atoms'_Hirshfeld_moments_muB": [-0.2, -0.2, -0.2], "moment_of_the_cell_muB": -1.0, "highest_filled_and_lowest_empty_level_on_the_mesh_from_the_vacuum_eV": [-4.23, -3.89], "binding_within_the_cluster_lifted_off_and_frozen_eV": 3.94, "binding_of_that_frozen_cluster_to_the_slab_eV": 4.52, "distance_to_its_periodic_image_ang": 8.7, "atoms_from_its_middle_ang": ["Cu 0.00 1.21 0.46", "Cu 1.24 -0.61 -0.23", "Cu -1.25 -0.61 -0.23"], "nearest_slab_atoms_ang": ["O 1.61 -1.91 -1.58", "O -1.60 -1.91 -1.58", "Zn 1.57 1.44 -1.53", "Zn -1.56 1.43 -1.53", "Zn 0.00 -1.17 -2.56", "O 0.01 0.76 -2.65", "Zn 3.26 -1.20 -2.44", "Zn -3.26 -1.21 -2.45", "O -3.18 0.74 -2.53", "O 3.18 0.74 -2.53", "O -1.60 3.32 -1.61", "O 1.61 3.32 -1.61"]}, "heaped": {"shape": "planar", "raised_atoms": 1, "distances_between_neighbours_ang": [2.26, 2.29, 2.51], "each_atom's_nearest_in_the_slab_ang": ["O 1.90", "O 1.89", "Zn 3.99"], "heights_over_the_clean_slab's_highest_atom_but_H_ang": [1.69, 1.42, 3.44], "largest_move_of_a_slab_atom_but_H_ang": 0.24, "bader_charge_e": 0.64, "atoms'_Hirshfeld_moments_muB": [0.0, 0.0, 0.0], "moment_of_the_cell_muB": 0.0, "work_function_eV": 3.48, "binding_within_the_cluster_lifted_off_and_frozen_eV": 3.96, "binding_of_that_frozen_cluster_to_the_slab_eV": 3.8, "distance_to_its_periodic_image_ang": 7.9, "atoms_from_its_middle_ang": ["Cu 0.00 1.31 -0.50", "Cu -0.01 -1.19 -0.76", "Cu 0.00 -0.12 1.26"], "nearest_slab_atoms_ang": ["O -0.01 -2.55 -2.08", "O -0.01 2.35 -2.09", "Zn -0.01 0.47 -2.69", "Zn 1.69 -2.11 -3.08", "Zn -1.71 -2.11 -3.07", "O 1.68 -0.16 -3.26", "O -1.70 -0.16 -3.26"]}}, "lone_adatom": {"binding_against_the_free_atom_eV": {"r²SCAN+rVV10": 2.1, "PBEsol": 1.92, "rev-vdW-DF2": 1.79}, "in_r²SCAN+rVV10": {"each_atom's_nearest_in_the_slab_ang": ["O 1.87"], "heights_over_the_clean_slab's_highest_atom_but_H_ang": [1.38], "largest_move_of_a_slab_atom_but_H_ang": 0.44, "bader_charge_e": 0.24, "atoms'_Hirshfeld_moments_muB": [0.6], "moment_of_the_cell_muB": 1.0, "highest_filled_and_lowest_empty_level_on_the_mesh_from_the_vacuum_eV": [-5.1, -4.19]}}, "free_atom's_unpaired_electrons": {"r²SCAN+rVV10": 1.0, "PBEsol": 1.0, "rev-vdW-DF2": 1.0, "HSE06+D3(BJ)": 1.0}, "bulk_metal_cohesive_energy_eV": {"r²SCAN+rVV10": 4.14, "PBEsol": 4.08, "rev-vdW-DF2": 3.6}, "clean_slab_in_r²SCAN+rVV10": {"band_edges_from_the_vacuum_on_a_2x2_mesh_through_Gamma_eV": [-5.91, -4.65]}, "other_runs": "Those of the lone adatom, the clean slab and the other references are in this pair's record of two atoms, and each smaller cluster's in its own.", "run_times": ["relaxations with a learned potential, and not DFT, 4 runs (131 atoms): 1 to 13 s each on one shared H100.", "search for a cluster's structures on the learned potential PET-MAD-S v1.6.0 (131 atoms): 709 s on 8 vCPUs (AMD EPYC).", "search for a cluster's structures on the learned potential PET-OMat-S v1.0.0 (131 atoms): 505 s on 8 vCPUs (AMD EPYC).", "r²SCAN+rVV10 points of a first look at a cluster, in the DFT code, 7 runs (131 atoms): 142 to 258 s each on 8 vCPUs (AMD EPYC, Intel Xeon).", "r²SCAN+rVV10 points of a first look at a cluster (first steps chosen on PET-MAD-S v1.6.0, corrected to them), in the DFT code, 5 runs (131 atoms): 152 to 408 s each on 8 vCPUs (AMD EPYC, Intel Xeon).", "r²SCAN+rVV10 points of a first look at a cluster (first steps chosen on PET-OMat-S v1.0.0, corrected to them), in the DFT code, 5 runs (131 atoms): 145 to 746 s each on 8 vCPUs (AMD EPYC, Intel Xeon).", "r²SCAN+rVV10 points that relax a cluster (first steps chosen on PET-MAD-S v1.6.0, corrected to them), in the DFT code (131 atoms): 615 s on 8 vCPUs (Intel Xeon).", "r²SCAN+rVV10 points that relax a cluster (first steps chosen on PET-OMat-S v1.0.0, corrected to them), in the DFT code, 3 runs (131 atoms): 110 to 581 s each on 8 vCPUs (Intel Xeon).", "r²SCAN+rVV10 points that relax a cluster, in the DFT code (131 atoms): 309 s on 8 vCPUs (Intel Xeon).", "r²SCAN+rVV10 points that relax a cluster, with the search for lower states (first steps chosen on PET-OMat-S v1.0.0, corrected to them), in the DFT code, 3 runs (131 atoms): 495 to 931 s each on 16 vCPUs (AMD EPYC, Intel Xeon).", "PBEsol points that relax a cluster, with the search for lower states (first steps chosen on PET-OMat-S v1.0.0, corrected to them), in the DFT code, 2 runs (131 atoms): 327 to 384 s each on 16 vCPUs (AMD EPYC).", "rev-vdW-DF2 points that relax a cluster, with the search for lower states (first steps chosen on PET-OMat-S v1.0.0, corrected to them), in the DFT code, 2 runs (131 atoms): 333 to 420 s each on 16 vCPUs (AMD EPYC).", "r²SCAN+rVV10 single points of a cluster lifted off its slab, with the search for lower states, in the DFT code, 2 runs (3 atoms): 51 to 122 s each on 8 vCPUs (AMD EPYC, Intel Xeon)."]}